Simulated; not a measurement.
{"material": "P4/nmm LaCuOS(001) on P4/nmm BaHBr(001)", "family": "junctions of semiconductors and insulators", "design": {"substrate": "BaHBr", "film": "LaCuOS", "fit": 1}, "method": "One abrupt interface between two stoichiometric slabs in vacuum, at 0 K, with the film strained to the substrate. Indices are on the axes of each space group's standard setting. Each crystal was relaxed beforehand in r²SCAN+rVV10 in VASP. The learned potential PET-MAD ranked its faces and endings, and with D3 chose the arrangement, and but for magnetic metals and some other magnets set the film's thinning and inner displacements and each slab's far face, which DFT holds as they are. r²SCAN+rVV10 in our DFT code (PAW, 480 eV, dipole correction) relaxed up to 6 Å on each side of the interface, and the same atoms of each slab alone, for up to three pairs of endings. The values are those of the pair with the highest work of separation less the cost of its two cuts, which is the potential's less what the bare slabs gain in DFT. That pair's bare film is then compared, by its shape, with a table, made once beforehand, of the substrates that this library's calculations relaxed for the same cut of its face. Here the most like of them lies clearly above the lowest in a cell that tiles this one, of those with no more paired anions. So the film is also started from that lowest slab, strained to fit, and relaxed and run in the same way as the search's. It ends 0.11 J/m² lower, so the work of separation, the film's bare levels and the dipole are that film's. The field that carries the film's band edges to the interface in the joined cell is still fitted with the search's own film. Band edges are those of the unstrained bulk crystals in HSE06, plus any spin–orbit shift, lined up by the atoms' potentials in each slab's middle, and followed to the interface along any field there. The spin–orbit shifts of BaHBr and LaCuOS are from r²SCAN in VASP.", "check_against_measurements": {"summary": "The valence offsets were compared with published measurements on 103 pairs, whatever face was measured, and the conduction offsets on 40, many of them derived from measured gaps. They were 0.91 and 0.93 eV off (root mean square). Half of the valence offsets were within 0.38 eV, but 19 missed by over 1 eV, and the worst by 3.9 eV. Sorted afterwards, those with a face that is said to be made neutral by a partly filled plane, or with a warning of a field, did no better than predicting no change, and those with a gap of over 6 eV were about 1.2 eV off. The work and the dipole are unchecked. About a fifth of the library was added after this comparison: most of its magnets, ordered alloys and semimetals, every crystal of over 24 atoms, and those with Pr, Nd or a noble gas.", "properties": {"valence offset": {"bar": "missed, with a mean error in a change of 0.92 eV, against a bar of 0.35 and 1.76 for predicting no change", "least_change_taken_as_resolved": "0.95 eV"}, "conduction offset": {"bar": "missed, with a mean error in a change of 0.70 eV, against a bar of 0.35 and 1.42 for predicting no change", "least_change_taken_as_resolved": "0.95 eV"}}}, "warnings": ["Nothing tests how far the two crystals would react in time, or whether this interface could be grown. Other faces, endings or oxygen contents can give very different values."], "caution": "Some of these results are doubtful; see the notes after them.", "substrate": {"formula": "BaHBr", "space_group": "P4/nmm", "lattice_lengths_A": [4.518, 4.518, 7.338], "face": "(001)", "cells_in_the_ending": 1, "outer_planes_before_relaxing": "Br, Ba at 1.1 Å, H₂ at 2.5 Å", "on_the_relaxed_bare_face": "each element's outermost atom lies at a depth of 0.0 Å for Br, 1.2 Å for Ba and 2.6 Å for H", "hse06_gap_eV": 4.08, "r2scan_rvv10_gap_without_spin_orbit_coupling_eV": 3.44, "spin_orbit_coupling_included": true, "bare_ionisation_energy_eV": 6.39, "bare_electron_affinity_eV": 2.31}, "film": {"formula": "LaCuOS", "space_group": "P4/nmm", "lattice_lengths_A": [3.965, 3.965, 8.464], "face": "(001)", "cells_in_the_ending": 1, "outer_planes_before_relaxing": "Cu, S at 1.3 Å, La at 3.0 Å (the cut goes through a plane of Cu₂, and leaves it partly filled, with Cu)", "on_the_relaxed_bare_face": "each element's outermost atom lies at a depth of 0.0 Å for Cu, 0.2 Å for S, 2.5 Å for La and 3.7 Å for O", "note": "The lattice lengths are the unstrained crystal's, and the bare levels the strained film's.", "hse06_gap_eV": 2.86, "r2scan_rvv10_gap_without_spin_orbit_coupling_eV": 1.91, "spin_orbit_coupling_included": true, "bare_ionisation_energy_eV": 5.77, "bare_electron_affinity_eV": 2.91}, "fit": "5 cells of LaCuOS(001) on 4 of BaHBr(001), with [2-10] along [100], in 81.6 Å² and 192 atoms; the film is strained by +1.9% and +1.9% in the plane and −2.2% along its normal", "values": {"valence_offset_eV": 1.61, "conduction_offset_eV": 0.38, "work_of_separation_J_per_m2": 0.33, "shortest_distance_across_A": 2.52, "interface_dipole_eV": null, "alignment": "staggered (type II), with the lower conduction edge in BaHBr and the higher valence edge in LaCuOS"}, "standard_errors": {}, "definitions": {"valence_offset_eV": "The film's valence edge less the substrate's.", "conduction_offset_eV": "The film's conduction edge less the substrate's.", "work_of_separation_J_per_m2": "The energy to part the interface into two relaxed slabs, with the film still strained.", "shortest_distance_across_A": "The shortest distance between an atom of the substrate and one of the film.", "interface_dipole_eV": "How far joining raises the film's levels against the substrate's, from where a common vacuum level puts them."}, "search": ["the learned potential PET-MAD, with D3's dispersion, relaxed 32 placings, and has a work of separation of 0.49 J/m² for this one, against its own bare slabs", "BaHBr ends, before relaxing and in one cell of its face, in Br, Ba at 1.1 Å, H₂ at 2.5 Å", "LaCuOS ends, before relaxing and in one cell of its face, in Cu, S at 1.3 Å, La at 3.0 Å (the cut goes through a plane of Cu₂, and leaves it partly filled, with Cu)"], "other_endings": [], "bonding": "shortest distance across 2.52 Å (Cu–Br, the film's atom first); contacts within 1.17 times their covalent radii and 0.7 Å of both atoms' shortest: Cu–Br 4.9 per nm² at 2.52–2.61 Å, Cu–Ba 1.2 per nm² at 3.48 Å", "structure": {"cell_A": [[9.036, 0.0, 0.0], [0.0, 9.036, 0.0], [0.0, 0.0, 60.48]], "symbols": "Br Ba H H Ba Br Br Ba H H Ba Br Br Ba H H Ba Br Br Ba H H Ba Br Br Ba H H Ba Br Br Ba H H Ba Br Br Ba H H Ba Br Br Ba H H Ba Br Br Ba H H Ba Br Br Ba H H Ba Br Br Ba H H Ba Br Br Ba H H Ba Br Cu S La O O La S Cu Cu S La O O La S Cu Cu S La O O La S Cu Cu S La O O La S Cu Cu S La O O La S Cu Cu S La O O La S Cu Cu S La O O La S Cu Cu S La O O La S Cu Cu S La O O La S Cu Cu S La O O La S Cu Cu S La O O La S Cu Cu S La O O La S Cu Cu S La O O La S Cu Cu S La O O La S Cu Cu S La O O La S Cu", "substrate_atoms": 72, "positions_from_the_learned_potential_A": [[2.26, 0.0, 7.33], [0.0, 2.26, 8.51], [0.0, 9.04, 9.92], [2.25, 2.26, 9.92], [2.25, 0.0, 11.34], [0.0, 2.26, 12.42], [2.26, 0.0, 14.71], [0.0, 2.26, 15.81], [0.0, 0.0, 17.24], [2.26, 2.26, 17.24], [2.26, 0.0, 18.66], [0.0, 2.26, 19.76], [2.26, 0.0, 22.05], [9.01, 2.28, 23.13], [9.02, 0.04, 24.55], [2.25, 2.26, 24.52], [2.26, 0.0, 25.92], [9.02, 2.35, 26.9], [2.26, 4.52, 7.33], [0.0, 6.78, 8.51], [0.0, 4.52, 9.92], [2.25, 6.78, 9.92], [2.25, 4.52, 11.34], [0.0, 6.78, 12.42], [2.26, 4.52, 14.71], [0.0, 6.78, 15.81], [0.0, 4.52, 17.24], [2.26, 6.78, 17.24], [2.26, 4.52, 18.66], [0.0, 6.78, 19.76], [2.26, 4.52, 22.05], [9.02, 6.8, 23.14], [9.02, 4.55, 24.54], [2.26, 6.78, 24.52], [2.26, 4.52, 25.88], [0.04, 6.86, 26.88], [6.78, 0.0, 7.33], [4.52, 2.26, 8.51], [4.52, 9.04, 9.92], [6.77, 2.26, 9.92], [6.77, 0.0, 11.34], [4.52, 2.26, 12.42], [6.78, 0.0, 14.71], [4.52, 2.26, 15.81], [4.52, 0.0, 17.24], [6.78, 2.26, 17.24], [6.78, 0.0, 18.66], [4.52, 2.26, 19.76], [6.78, 0.0, 22.05], [4.53, 2.25, 23.14], [4.53, 8.99, 24.55], [6.77, 2.27, 24.57], [6.78, 0.01, 26.05], [4.47, 2.19, 26.88], [6.78, 4.52, 7.33], [4.52, 6.78, 8.51], [4.52, 4.52, 9.92], [6.77, 6.78, 9.92], [6.77, 4.52, 11.34], [4.52, 6.78, 12.42], [6.78, 4.52, 14.71], [4.52, 6.78, 15.81], [4.52, 4.52, 17.24], [6.78, 6.78, 17.24], [6.78, 4.52, 18.66], [4.52, 6.78, 19.76], [6.78, 4.52, 22.05], [4.53, 6.77, 23.13], [4.53, 4.49, 24.54], [6.77, 6.78, 24.57], [6.78, 4.53, 26.04], [4.53, 6.7, 26.9], [6.73, 4.56, 53.15], [7.63, 2.76, 52.41], [4.92, 3.67, 50.66], [6.73, 4.58, 49.46], [5.82, 1.86, 49.44], [7.63, 2.77, 48.22], [4.92, 3.67, 46.65], [6.73, 4.58, 45.34], [5.82, 1.87, 45.34], [7.63, 2.77, 44.03], [4.92, 3.67, 42.43], [6.73, 4.58, 41.2], [5.82, 1.86, 41.2], [7.63, 2.77, 39.97], [4.92, 3.67, 38.37], [6.73, 4.58, 37.07], [5.82, 1.87, 37.07], [7.63, 2.77, 35.76], [4.92, 3.68, 34.18], [6.73, 4.57, 32.98], [5.83, 1.86, 32.94], [7.62, 2.78, 31.72], [4.99, 3.75, 30.06], [5.75, 1.89, 29.12], [8.54, 0.95, 53.15], [0.41, 8.18, 52.41], [6.73, 0.06, 50.66], [8.54, 0.96, 49.46], [7.63, 7.29, 49.44], [0.4, 8.19, 48.22], [6.73, 0.06, 46.65], [8.53, 0.96, 45.34], [7.63, 7.29, 45.34], [0.4, 8.19, 44.03], [6.73, 0.06, 42.43], [8.53, 0.96, 41.2], [7.63, 7.29, 41.2], [0.4, 8.19, 39.97], [6.73, 0.06, 38.37], [8.53, 0.96, 37.07], [7.63, 7.29, 37.07], [0.4, 8.19, 35.76], [6.73, 0.06, 34.18], [8.52, 0.95, 32.95], [7.63, 7.28, 32.93], [0.4, 8.18, 31.75], [6.76, 0.03, 29.76], [7.75, 7.2, 29.11], [3.12, 2.75, 53.15], [4.02, 0.95, 52.41], [1.31, 1.87, 50.66], [3.11, 2.77, 49.46], [2.21, 0.06, 49.44], [4.02, 0.96, 48.22], [1.31, 1.86, 46.65], [3.11, 2.77, 45.34], [2.21, 0.06, 45.34], [4.02, 0.96, 44.03], [1.31, 1.87, 42.43], [3.11, 2.77, 41.2], [2.21, 0.06, 41.2], [4.01, 0.96, 39.97], [1.31, 1.86, 38.37], [3.11, 2.77, 37.07], [2.21, 0.06, 37.07], [4.02, 0.96, 35.76], [1.3, 1.87, 34.17], [3.12, 2.77, 32.98], [2.21, 0.05, 32.96], [4.01, 0.98, 31.75], [1.42, 1.88, 30.11], [2.23, 0.03, 29.37], [4.92, 8.18, 53.15], [5.83, 6.37, 52.41], [3.11, 7.29, 50.66], [4.92, 8.19, 49.46], [4.02, 5.48, 49.44], [5.82, 6.38, 48.22], [3.11, 7.29, 46.65], [4.92, 8.19, 45.34], [4.02, 5.48, 45.34], [5.82, 6.38, 44.03], [3.11, 7.29, 42.43], [4.92, 8.19, 41.2], [4.01, 5.48, 41.2], [5.82, 6.38, 39.97], [3.11, 7.29, 38.37], [4.92, 8.19, 37.07], [4.02, 5.48, 37.07], [5.82, 6.38, 35.76], [3.12, 7.28, 34.17], [4.93, 8.19, 32.94], [4.02, 5.48, 32.93], [5.83, 6.37, 31.72], [3.02, 7.21, 30.09], [4.12, 5.54, 29.12], [1.31, 6.37, 53.15], [2.21, 4.56, 52.41], [8.54, 5.48, 50.66], [1.31, 6.38, 49.46], [0.4, 3.67, 49.44], [2.21, 4.58, 48.22], [8.53, 5.48, 46.65], [1.3, 6.38, 45.34], [0.4, 3.67, 45.34], [2.21, 4.58, 44.03], [8.53, 5.48, 42.43], [1.3, 6.38, 41.2], [0.4, 3.67, 41.2], [2.21, 4.58, 39.97], [8.53, 5.48, 38.37], [1.3, 6.38, 37.07], [0.4, 3.67, 37.07], [2.21, 4.58, 35.76], [8.54, 5.47, 34.18], [1.3, 6.37, 32.97], [0.4, 3.67, 32.94], [2.21, 4.57, 31.71], [8.49, 5.33, 30.05], [0.34, 3.55, 29.12]], "relaxed_positions_A": [[2.26, 0.0, 7.33], [0.0, 2.26, 8.51], [0.0, 9.04, 9.92], [2.25, 2.26, 9.92], [2.25, 0.0, 11.34], [0.0, 2.26, 12.42], [2.26, 0.0, 14.71], [0.0, 2.26, 15.81], [0.0, 0.0, 17.24], [2.26, 2.26, 17.24], [2.26, 0.0, 18.66], [0.0, 2.26, 19.76], [2.26, 0.0, 22.05], [9.01, 2.28, 23.12], [9.02, 0.05, 24.54], [2.25, 2.26, 24.52], [2.26, 0.0, 25.89], [9.0, 2.36, 26.92], [2.26, 4.52, 7.33], [0.0, 6.78, 8.51], [0.0, 4.52, 9.92], [2.25, 6.78, 9.92], [2.25, 4.52, 11.34], [0.0, 6.78, 12.42], [2.26, 4.52, 14.71], [0.0, 6.78, 15.81], [0.0, 4.52, 17.24], [2.26, 6.78, 17.24], [2.26, 4.52, 18.66], [0.0, 6.78, 19.76], [2.26, 4.52, 22.05], [9.02, 6.8, 23.13], [9.02, 4.56, 24.53], [2.26, 6.78, 24.52], [2.26, 4.52, 25.88], [0.03, 6.87, 26.91], [6.78, 0.0, 7.33], [4.52, 2.26, 8.51], [4.52, 9.04, 9.92], [6.77, 2.26, 9.92], [6.77, 0.0, 11.34], [4.52, 2.26, 12.42], [6.78, 0.0, 14.71], [4.52, 2.26, 15.81], [4.52, 0.0, 17.24], [6.78, 2.26, 17.24], [6.78, 0.0, 18.66], [4.52, 2.26, 19.76], [6.78, 0.0, 22.05], [4.53, 2.24, 23.13], [4.53, 8.99, 24.54], [6.77, 2.27, 24.56], [6.77, 0.01, 26.03], [4.48, 2.18, 26.91], [6.78, 4.52, 7.33], [4.52, 6.78, 8.51], [4.52, 4.52, 9.92], [6.77, 6.78, 9.92], [6.77, 4.52, 11.34], [4.52, 6.78, 12.42], [6.78, 4.52, 14.71], [4.52, 6.78, 15.81], [4.52, 4.52, 17.24], [6.78, 6.78, 17.24], [6.78, 4.52, 18.66], [4.52, 6.78, 19.76], [6.78, 4.52, 22.05], [4.54, 6.77, 23.12], [4.53, 4.49, 24.53], [6.77, 6.78, 24.56], [6.77, 4.53, 25.99], [4.55, 6.69, 26.92], [6.73, 4.56, 53.2], [7.64, 2.75, 52.47], [4.93, 3.67, 50.72], [6.73, 4.57, 49.52], [5.83, 1.86, 49.5], [7.63, 2.76, 48.27], [4.92, 3.66, 46.7], [6.73, 4.57, 45.4], [5.83, 1.86, 45.4], [7.63, 2.76, 44.09], [4.92, 3.67, 42.49], [6.73, 4.57, 41.26], [5.83, 1.86, 41.26], [7.63, 2.76, 40.03], [4.92, 3.66, 38.43], [6.73, 4.57, 37.12], [5.83, 1.86, 37.12], [7.63, 2.76, 35.82], [4.92, 3.68, 34.21], [6.73, 4.57, 33.01], [5.83, 1.86, 32.96], [7.62, 2.78, 31.74], [4.98, 3.75, 30.07], [5.76, 1.89, 29.14], [8.54, 0.94, 53.2], [0.41, 8.17, 52.47], [6.73, 0.05, 50.72], [8.54, 0.95, 49.52], [7.63, 7.28, 49.5], [0.41, 8.18, 48.27], [6.73, 0.05, 46.7], [8.54, 0.96, 45.4], [7.63, 7.28, 45.4], [0.41, 8.18, 44.09], [6.73, 0.05, 42.49], [8.54, 0.96, 41.26], [7.63, 7.28, 41.26], [0.4, 8.18, 40.03], [6.73, 0.05, 38.43], [8.54, 0.96, 37.12], [7.63, 7.28, 37.12], [0.41, 8.18, 35.82], [6.73, 0.05, 34.21], [8.53, 0.95, 32.97], [7.63, 7.28, 32.96], [0.4, 8.17, 31.76], [6.76, 0.03, 29.78], [7.74, 7.2, 29.14], [3.12, 2.75, 53.2], [4.02, 0.94, 52.47], [1.31, 1.86, 50.72], [3.12, 2.76, 49.52], [2.21, 0.05, 49.5], [4.02, 0.96, 48.27], [1.31, 1.86, 46.7], [3.12, 2.76, 45.4], [2.21, 0.05, 45.4], [4.02, 0.95, 44.09], [1.31, 1.86, 42.49], [3.12, 2.76, 41.26], [2.21, 0.05, 41.26], [4.02, 0.96, 40.03], [1.31, 1.86, 38.43], [3.12, 2.76, 37.12], [2.21, 0.05, 37.12], [4.02, 0.95, 35.82], [1.3, 1.86, 34.2], [3.12, 2.77, 33.0], [2.21, 0.05, 32.98], [4.02, 0.97, 31.77], [1.43, 1.89, 30.09], [2.23, 0.04, 29.37], [4.93, 8.17, 53.2], [5.83, 6.36, 52.47], [3.12, 7.28, 50.72], [4.92, 8.18, 49.52], [4.02, 5.47, 49.5], [5.83, 6.38, 48.27], [3.12, 7.28, 46.7], [4.92, 8.18, 45.4], [4.02, 5.47, 45.4], [5.83, 6.38, 44.09], [3.12, 7.28, 42.49], [4.92, 8.18, 41.26], [4.02, 5.47, 41.26], [5.83, 6.38, 40.03], [3.12, 7.28, 38.43], [4.92, 8.18, 37.12], [4.02, 5.47, 37.12], [5.83, 6.38, 35.82], [3.12, 7.27, 34.2], [4.94, 8.19, 32.96], [4.02, 5.48, 32.96], [5.84, 6.36, 31.73], [3.02, 7.21, 30.08], [4.15, 5.55, 29.14], [1.31, 6.36, 53.2], [2.22, 4.56, 52.47], [8.54, 5.47, 50.72], [1.31, 6.38, 49.52], [0.41, 3.67, 49.5], [2.21, 4.57, 48.27], [8.54, 5.47, 46.7], [1.31, 6.38, 45.4], [0.41, 3.67, 45.4], [2.21, 4.57, 44.09], [8.54, 5.47, 42.49], [1.31, 6.38, 41.26], [0.4, 3.66, 41.26], [2.21, 4.57, 40.03], [8.54, 5.47, 38.43], [1.31, 6.38, 37.12], [0.41, 3.67, 37.12], [2.21, 4.57, 35.82], [8.54, 5.46, 34.21], [1.31, 6.37, 32.99], [0.41, 3.66, 32.96], [2.21, 4.57, 31.71], [8.49, 5.34, 30.06], [0.3, 3.54, 29.13]], "largest_force_eV_per_A": 0.055}, "notes_on_the_results": {"warnings": ["LaCuOS's bare levels, and so the dipole, are those of its partly filled plane, and may be far from a real surface's. So may the line-up, where the crystals hardly bond.", "Alone, the slab of LaCuOS has rearranged, moving an atom of Cu by 3.1 Å. Its bare levels are that slab's, and the work is measured against it.", "The joined cell is the search's own, and wasn't started again from the lower bare film, so it may not be the lowest. A lower one would have a higher work, and could have another line-up and dipole.", "The comparison with measurements had each search's own bare slabs and joined cell, so it doesn't test a work that is found this way."], "why_null": "Values of interface_dipole_eV that aren't known to be sound are left out."}, "run_times": ["structure search with the learned potential PET-MAD and D3 (192 atoms): 230 s on 16 vCPUs (AMD EPYC).", "r²SCAN+rVV10 potentials and edges of a bulk crystal in our DFT code, 2 runs (6 to 8 atoms): 4 s each on 16 vCPUs (AMD EPYC).", "HSE06 band edges of a bulk crystal in our DFT code, 2 runs (6 to 8 atoms): 5 to 9 s each on 16 vCPUs (AMD EPYC).", "r²SCAN+rVV10 relaxation of a slab in our DFT code, 3 runs (72 to 192 atoms): 36 to 944 s each on 16 vCPUs (Intel Xeon).", "r²SCAN+rVV10 single point of a slab in our DFT code (192 atoms): 397 s on 60 vCPUs (Intel Xeon).", "r²SCAN+rVV10 single point of a slab in our DFT code, 2 runs (72 to 120 atoms): 168 to 236 s each on 16 vCPUs (Intel Xeon).", "r²SCAN+rVV10 relaxation of the film that starts from the table's slab in our DFT code (120 atoms): 223 s on 16 vCPUs (Intel Xeon).", "r²SCAN+rVV10 single point of the film that starts from the table's slab in our DFT code (120 atoms): 354 s on 16 vCPUs (Intel Xeon).", "HSE06 band edges of BaHBr, at listed points and over the zone, in our DFT code (6 atoms): 10 s on 16 vCPUs (AMD EPYC).", "HSE06 band edges of LaCuOS, at listed points and over the zone, in our DFT code (8 atoms): 12 s on 16 vCPUs (Intel Xeon)."]}